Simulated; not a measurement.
{"material": "amorphous Si₉₄Al₆ oxide", "family": "silicate, aluminate and oxynitride glasses", "design": {"Al": 6, "Mg": 0, "Sr": 0, "La": 0, "Y": 0, "Sc": 0, "Ta": 0, "Ti": 0, "nitrogen": 0}, "nominal_atomic_percent": {"Si": 31.65, "Al": 2.02, "O": 66.33}, "method": "One small cell of this glass, which a learned potential quenched from the melt. r²SCAN in the DFT code relaxed the atoms without spin, in a cell whose volume the potential had set, and HSE06 was run on the result. A gap lies between a cell's highest filled and lowest empty levels at Γ, so tail and defect states count. The formation energy is from the elements' crystals and O₂ and N₂ molecules, with no correction. The quench is many orders of magnitude faster than any real melt's, and the glass has no hydrogen or pores, so a deposited film may be denser or lighter. This composition may crystallise or unmix when it is really melted.", "check_against_measurements": "None of these values has been checked against measurements.", "atoms_in_the_cell": {"Al": 2, "O": 53, "Si": 25}, "shows_crystalline_order": false, "formation_energy_ev_per_atom": -2.92, "r2scan_gap_ev": 5.158, "hse06_gap_ev": 6.267, "relaxation": {"converged": true, "steps": 8, "energy_change_ev": -0.103, "largest_force_left_ev_per_angstrom": 0.031}, "structure_from_the_learned_potential": {"cubic_cell_side_angstrom": 10.66, "positions_angstrom": {"Al": [[3.457, 8.242, 2.87], [6.697, 9.692, 9.492]], "O": [[1.367, 5.226, 0.592], [7.817, 2.328, 10.214], [9.511, 0.676, 0.73], [3.75, 1.172, 7.797], [6.185, 0.643, 6.873], [5.801, 2.72, 8.453], [7.303, 7.82, 2.724], [8.163, 5.549, 3.824], [0.709, 6.231, 5.12], [1.879, 9.905, 8.42], [1.111, 2.874, 1.733], [9.723, 5.941, 7.343], [6.891, 7.226, 5.239], [1.257, 7.461, 7.542], [6.083, 6.652, 0.807], [1.594, 1.142, 3.735], [8.007, 10.244, 5.225], [9.237, 7.966, 4.526], [1.319, 1.727, 7.426], [1.224, 3.216, 9.65], [5.883, 1.006, 4.325], [4.895, 8.736, 2.067], [1.642, 7.687, 10.122], [1.516, 4.797, 6.778], [4.456, 7.04, 4.038], [5.711, 4.845, 4.753], [6.921, 9.059, 0.406], [2.427, 9.299, 3.72], [7.944, 4.292, 6.138], [5.531, 6.123, 8.831], [0.806, 3.613, 4.299], [9.375, 9.995, 2.947], [2.506, 7.174, 1.941], [5.779, 4.195, 0.016], [7.487, 1.018, 2.263], [3.065, 4.844, 4.539], [2.486, 10.578, 5.938], [4.578, 4.88, 2.364], [7.318, 3.107, 3.795], [5.338, 2.404, 2.117], [9.819, 1.91, 3.103], [3.68, 5.961, 10.566], [9.971, 3.431, 7.644], [5.503, 0.297, 9.465], [0.123, 10.029, 5.093], [3.339, 3.328, 0.564], [7.802, 4.503, 8.745], [6.261, 8.554, 8.237], [10.132, 1.402, 9.114], [8.177, 10.496, 9.174], [5.418, 9.338, 5.196], [3.679, 8.075, 8.669], [4.694, 7.134, 6.568]], "Si": [[7.308, 4.444, 4.667], [4.442, 5.34, 3.917], [5.39, 7.747, 5.278], [1.647, 10.392, 4.574], [5.256, 5.855, 10.375], [8.847, 1.024, 9.962], [2.349, 0.482, 7.428], [2.083, 8.306, 8.675], [6.418, 10.619, 5.439], [6.87, 3.371, 9.447], [9.062, 0.743, 2.255], [0.375, 2.516, 8.446], [7.957, 7.144, 4.015], [5.07, 7.519, 8.094], [2.275, 6.576, 0.491], [1.554, 4.795, 5.109], [1.73, 3.648, 0.46], [9.345, 9.584, 4.509], [6.267, 8.144, 1.504], [0.7, 2.391, 3.227], [4.699, 3.623, 1.332], [8.844, 4.557, 7.463], [0.585, 6.2, 6.784], [5.306, 1.168, 8.152], [6.496, 1.891, 3.146]]}}, "structure_relaxed_by_dft": {"cubic_cell_side_angstrom": 10.66, "positions_angstrom": {"Al": [[3.455, 8.301, 2.83], [6.756, 9.704, 9.487]], "O": [[1.415, 5.203, 0.643], [7.805, 2.33, 10.237], [9.388, 0.532, 0.74], [3.694, 1.138, 7.89], [6.109, 0.599, 6.902], [5.787, 2.678, 8.483], [7.286, 7.862, 2.746], [8.17, 5.586, 3.843], [0.725, 6.228, 5.099], [1.839, 9.827, 8.39], [1.13, 2.801, 1.656], [9.745, 5.894, 7.313], [6.886, 7.236, 5.256], [1.33, 7.345, 7.542], [6.132, 6.714, 0.752], [1.554, 1.149, 3.742], [7.976, 10.272, 5.23], [9.224, 7.989, 4.575], [1.252, 1.653, 7.445], [1.301, 3.287, 9.586], [5.841, 1.085, 4.38], [4.891, 8.752, 2.001], [1.647, 7.632, 10.122], [1.493, 4.706, 6.696], [4.464, 7.069, 4.021], [5.704, 4.865, 4.757], [7.014, 9.115, 0.424], [2.414, 9.321, 3.715], [7.944, 4.277, 6.132], [5.52, 6.12, 8.808], [0.795, 3.637, 4.188], [9.379, 9.985, 2.991], [2.501, 7.185, 1.958], [5.794, 4.228, 0.01], [7.447, 0.969, 2.345], [3.055, 4.867, 4.476], [2.503, 10.597, 5.938], [4.612, 4.899, 2.353], [7.325, 3.147, 3.777], [5.368, 2.428, 2.096], [9.801, 1.915, 3.021], [3.715, 5.981, 10.606], [9.943, 3.38, 7.669], [5.509, 0.255, 9.5], [0.118, 10.039, 5.138], [3.377, 3.314, 0.561], [7.785, 4.481, 8.726], [6.288, 8.542, 8.263], [10.2, 1.48, 9.319], [8.18, 10.579, 9.063], [5.41, 9.36, 5.151], [3.702, 8.078, 8.706], [4.676, 7.183, 6.566]], "Si": [[7.304, 4.48, 4.664], [4.446, 5.377, 3.898], [5.388, 7.769, 5.272], [1.636, 10.406, 4.587], [5.282, 5.896, 10.366], [8.834, 1.021, 9.973], [2.315, 0.436, 7.453], [2.097, 8.244, 8.678], [6.387, 10.646, 5.448], [6.865, 3.355, 9.449], [9.025, 0.702, 2.265], [0.383, 2.513, 8.482], [7.951, 7.179, 4.03], [5.087, 7.535, 8.094], [2.291, 6.565, 0.52], [1.538, 4.787, 5.035], [1.766, 3.638, 0.432], [9.334, 9.606, 4.553], [6.305, 8.194, 1.482], [0.682, 2.376, 3.157], [4.73, 3.651, 1.319], [8.845, 4.531, 7.459], [0.611, 6.135, 6.76], [5.268, 1.124, 8.205], [6.483, 1.917, 3.171]]}}, "run_times": ["a learned potential's quench at 7 K/ps in LAMMPS, 4 melts to a run, 4 runs (401 atoms): 5,141 to 5,272 s each on 4 vCPUs (AMD EPYC).", "a learned potential's quench of 6 small cells in LAMMPS (80 atoms): 263 s on 4 vCPUs (AMD EPYC).", "r²SCAN relaxation, 6 runs (80 atoms): 21 to 58 s each on 16 vCPUs (AMD EPYC, Intel Xeon).", "r²SCAN single point, 6 runs (80 atoms): 6 to 12 s each on 16 vCPUs (AMD EPYC).", "HSE06 single point, 6 runs (80 atoms): 15 to 22 s each on 16 vCPUs (AMD EPYC)."]}